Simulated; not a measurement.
{"formula": "LaY3O6", "space_group": "C2", "property": "surface energy and band edges", "of": {"face": "(1 1 -1)", "terminations": ["O, with Y at 0.15 Å beneath it as cut", "LaY2O4, with LaO2 at 0.26 Å beneath it as cut"]}, "method": {"name": "r²SCAN on a slab", "program": "dft"}, "notes": ["The cut breaks 12.1 Y–O (2.24 to 2.40 Å) and 2.4 La–O (2.34 to 2.41 Å) bonds per nm², for the two new faces together.", "The slab's two sides differ, so its energy and stress are their means, and any pair of numbers is in the order of the terminations.", "The slab is bare and stoichiometric. A learned potential (PET-OMat) chose its cut.", "The remaining notes are on the crystal's structure and ground state.", "The gap in r²SCAN is typically 20 to 30% too narrow, by our tests."], "caution": "Some of these results are doubtful; see the notes after them.", "values": {"mean_surface_energy_J_per_m2": null, "ionisation_energy_eV": null, "electron_affinity_eV": null}, "structure": {"cell": {"a": 15.293, "b": 10.789, "c": 10.785, "beta": 134.85}, "sites": [["La", "2a", 0, 0, 0], ["La", "2a", 0, 0.4939, 0], ["La", "4c", 0.03, 0.7764, 0.2831], ["Y", "2b", 0, 0.0609, 0.5], ["Y", "2b", 0, 0.5543, 0.5], ["Y", "4c", 0.0344, 0.2758, 0.7812], ["Y", "4c", 0.2415, 0.2789, 0.7386], ["Y", "4c", 0.2485, 0.5261, 0.9667], ["Y", "4c", 0.2487, 0.0262, 0.5339], ["Y", "4c", 0.2497, 0.2742, 0.249], ["O", "4c", 0.1056, 0.4049, 0.7045], ["O", "4c", 0.114, 0.1517, 0.0087], ["O", "4c", 0.1152, 0.1755, 0.4747], ["O", "4c", 0.1156, 0.9096, 0.5266], ["O", "4c", 0.1232, 0.3699, 0.2684], ["O", "4c", 0.1227, 0.6482, 0.2189], ["O", "4c", 0.123, 0.6698, 0.7568], ["O", "4c", 0.1317, 0.8761, 0.993], ["O", "4c", 0.1519, 0.1361, 0.7811], ["O", "4c", 0.1534, 0.6302, 0.5256], ["O", "4c", 0.1565, 0.4112, 0.0219], ["O", "4c", 0.1591, 0.9171, 0.2917]], "relaxed_in": "r²SCAN", "starting_structure": "a guess, made by putting other elements into another crystal's structure, and relaxing or resizing it with learned potentials", "slab": {"atoms": 120, "thickness_A": 22.9, "surface_cell": {"a": 9.36, "b": 9.36, "gamma": 70.8}}}, "ground_state": {"method": "r²SCAN", "program": "dft", "energy_above_hull_meV_per_atom": 22, "magnetic_order": "none"}, "notes_on_the_results": {"notes": ["As cut, the slab has an electric field inside, from a polar cut or from charge that passes between its sides, and it wasn't relaxed. Another termination of this face needn't have one. Such a field tilts a slab's levels, and makes its energy depend on its thickness. So its figures are unreliable, and none is given as a value."], "on_the_method": {"known_error": "None applies, since it gives no value."}}, "run_times": {"this_property": ["The learned potential PET-OMat, first guess at the structure, which DFT may not use (40 atoms): 14 s on 4 vCPUs (AMD EPYC).", "The learned potential PET-OMat, screening and relaxations of candidate slabs, 6 runs: from 52 s (at most 128 atoms, 1 face) to 12 min (at most 128 atoms, 12 faces) on 16 vCPUs (Intel Xeon), summing to 23 min.", "r²SCAN single point, 22 runs: from 18 s (40 atoms, 36 k-points) to 4.9 min (240 atoms, 4 k-points, cell with vacuum) on 16 vCPUs (AMD EPYC), summing to 32 min.", "r²SCAN relaxation in a fixed cell, 6 runs (4 k-points, cell with vacuum): from 39 s (80 atoms, 5 steps) to 95 s (120 atoms, 6 steps) on 16 vCPUs (AMD EPYC), summing to 6.7 min.", "r²SCAN single point with band energies, 3 runs (120 atoms, 9 k-points, bands at 14 k-points, cell with vacuum): 3.4 to 3.9 min each on 16 vCPUs (AMD EPYC), summing to 11 min.", "r²SCAN single point with band energies, 2 runs (40 atoms, bands at 1 k-point): 36 s (2×2×2 k-mesh) and 53 s (16 k-points) on 4 vCPUs (AMD EPYC).", "HSE06 single point with band energies (40 atoms, 2×2×2 k-mesh, bands at 1 k-point): 38 s on 16 vCPUs (AMD EPYC).", "HSE06 single point, 3 runs (80 atoms, 4 k-points, cell with vacuum): 41 to 60 min each on 32 vCPUs (AMD EPYC), summing to 2.5 h.", "Together these used 99 vCPU-hours.", "These runs were for 8 cuts of its faces together."]}}